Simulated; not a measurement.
{"reaction": "In(NH2)2Cl + NH3 → In(NH2)3 + HCl", "what": "Protolysis in the gas: the NH2 of NH3 takes the place of Cl on In, and that leaves with its H.", "about": "One reaction of two uncharged molecules in the gas. The first is a precursor for atomic layer or chemical vapour deposition, a fragment of one or the product of its earlier exchanges, and the other a co-reactant, etchant, by-product or radical that it may meet. Such reactions run where doses overlap, and are only analogues of those on a surface. The reaction was listed by rule, so the same pair may react faster in another way, and its molecules may never have been made. Each is taken as a monomer, though some, such as BH3 and many of Al's, dimerise. Formulas show which atoms are joined, and no multiple bonds.", "method": {"program": "PySCF 2.15.1, in Gaussian basis sets with density fitting. Elements beyond Kr have scalar-relativistic core potentials, and lighter ones no relativity.", "search": "The learned potential OrbMol-v2 searched each molecule's shapes, conformers and spins. It sought the path from random guesses with the bonds half made, and by drawing the free molecules together, and followed each saddle down on both sides. Isomers of one complex are taken to interconvert freely.", "structures": "The lowest few forms of each molecule and the lowest path's saddles were relaxed in ωB97X-D3(BJ), in def2-TZVP with def2-SVP on C and H. So were that path's intermediates, and the reactants' complex and the deepest one where the potential binds them by over 34 kJ/mol, in one whole spin. That functional also gave the harmonic vibrations (by finite differences), the dipoles, the Mayer bond orders and the Hirshfeld charges, whose free atoms are spherical, spin-restricted Hartree–Fock ones.", "energies": "Single points on those structures in def2-TZVPD, with no counterpoise correction. ωB97M-V is the main method, and each molecule has the spin that is lowest in it. Open shells are unrestricted, and so is a singlet saddle, pair's complex or molecule with a partly filled d shell, where ωB97X-D3(BJ) finds that lower. Those states were tested for stability only in that functional, from which the others start. The d⁰ molecules of Cr, Ru and Os were tested too, unless a doubt says otherwise, but are taken as open shells only where all four functionals prefer that by 8 kJ/mol or more, since exact exchange favours it. Other singlet molecules are restricted and untested. r²SCAN has no exact exchange, and usually puts barriers too low. Spin–orbit coupling is left out, but for the levels of free O, OH and halogen atoms, which are from separate first-order PBE0 runs in our DFT code.", "CCSD(T)": "On restricted Hartree–Fock orbitals with a frozen core, in def2-TZVPP, plus MP2's change on going to def2-QZVPP. It isn't extrapolated to a complete basis. Transition metals' outer s and p shells, and the d shells of Ga to Br and In to I, are correlated in these valence bases with no counterpoise correction, which overbinds their saddles and complexes (by up to 26 kJ/mol, or 39%, in a few tests in MP2).", "thermal_terms": "Ideal gases at 1 bar, of rigid rotors with unscaled harmonic vibrations, each in one conformer. The entropy of modes under about 100 cm⁻¹ is damped by Grimme's formula. All the methods share these terms.", "rates": "Transition-state theory from the free reactants over each saddle, with Eckart's tunnelling. That is in series with their meeting, as hard spheres 5 Å across, and with the products' parting, by detailed balance with such a meeting (or for a single product, with its falling apart at kT/h). They're forward rates, in the limit of high pressure, with any complex in a steady state. An error of 10 kJ/mol changes one eightfold at 300 °C. The shared entropies' error can be tenfold too, and isn't in the spread."}, "known_errors": ["Against measurements on small molecules, ωB97M-V missed three of our five marks. Its reaction enthalpies are off by 7 kJ/mol on average (8%) in 27 cases with no transition metal, which passed, and by 20 (24%) in 14 with one, which missed. Its 16 rates of abstraction are off threefold on average, which passed. Its 12 other rates are off twentyfold, and their changes between like cases by 106%, which missed. The worst are its only two of transition metals: Ti(NMe2)4 with NH3 is ten million times too slow, for no known reason, and Fe(CO)4 with H2, which changes spin, 20,000 times too fast. Its 20 activation energies are off by 7 kJ/mol (42%), which missed. In that order CCSD(T), which lacks that Ti case, is off by 6%, 16%, elevenfold, eightfold and 21%. Four more cases have no calculated rate. Nearly all the rates are of silanes and germanes, and none is of Mo, W, Ru, Rh or Ir, nor of an exchange between centres, a silylation, an addition to an oxo or a transfer of O.", "In 47 random cases with a rate, most of them small, a separate search from other random starts gave one over ten times higher in 1 (2%), by 300,000 times, and over ten times lower in 2.", "DFT refines only the potential's lowest saddle for a stage, unless that fails. "], "molecules": {"In(NH2)2Cl": {"spin": "singlet", "reacting_bonds": ["In–Cl 2.32 Å, order 0.96"], "charges_e": ["In +0.69"], "dipole_D": 3.51, "symmetry_number": 1}, "NH3": {"spin": "singlet", "reacting_bonds": ["H–N 1.01 Å, order 1.00"], "dipole_D": 1.7, "symmetry_number": 3}, "In(NH2)3": {"spin": "singlet", "reacting_bonds": ["In–N 2.02 Å, order 1.04"], "charges_e": ["In +0.70"], "dipole_D": 2.59, "symmetry_number": 3}, "HCl": {"spin": "singlet", "reacting_bonds": ["H–Cl 1.28 Å, order 0.99"], "dipole_D": 1.26, "symmetry_number": 1}}, "reaction_enthalpy_at_298_K_kJ_mol": {"ωB97M-V": 112.2, "PW6B95-D3(BJ)": 116.6, "PBE0-D3(BJ)": 115.9, "r²SCAN-D4": 116.6, "CCSD(T)": 108.7, "range": "7.9 kJ/mol, 7% of their mean size", "signs": "agree"}, "of_which_zero_point_kJ_mol": -11.1, "reaction_entropy_at_298_K_J_mol_K": -7.8, "ωB97M-V_reaction_free_energy_at_1_bar_kJ_mol": {"100 °C": 115.0, "200 °C": 115.3, "300 °C": 115.3, "400 °C": 115.2}, "paths": [{"whole_spin": "singlet", "tries": 76, "path": "The lowest found. A lower one may exist.", "stages": [{"no_barrier": "On the potential the free products can fall together into the reactants' complex with no barrier. ωB97X-D3(BJ) single points at 18 places on that approach, from +0 to -235 kJ/mol over those molecules in their lowest spins, show none over 4 kJ/mol, though one between two of them wouldn't show, and that functional and basis tend to bind more than ωB97M-V does."}], "lowest_complexes_found": [{"what": "the reactants' complex", "enthalpy_over_the_free_reactants_at_298_K_kJ_mol": {"ωB97M-V": -86.9, "PW6B95-D3(BJ)": -80.5, "PBE0-D3(BJ)": -86.3, "r²SCAN-D4": -88.7, "range": "8.2 kJ/mol, 10% of their mean size", "signs": "agree"}, "entropy_at_298_K_J_mol_K": -135.6, "parting": ["In–Cl 2.37 Å, order 0.89", "H–N 1.02 Å, order 0.96"], "forming": ["In–N 2.31 Å, order 0.39", "H–Cl 3.10 Å, order 0.00"], "charge_on_the_first_reactants_atoms_e": -0.26}]}], "rates": {"no_saddle": "The methods enter only by the reaction's free energy, so their agreement says nothing of the rate's error.", "°C": [100, 200, 300, 400], "log10_rate_constant_cm3_per_molecule_and_s": {"ωB97M-V": [-25.5, -22.1, -19.8, -18.2], "PW6B95-D3(BJ)": [-26.1, -22.5, -20.2, -18.5], "PBE0-D3(BJ)": [-26.0, -22.5, -20.1, -18.5], "r²SCAN-D4": [-26.1, -22.6, -20.2, -18.5], "CCSD(T)": [-25.0, -21.7, -19.5, -17.9], "range": [1.1, 0.9, 0.7, 0.6]}, "ωB97M-V_log10_chance_per_collision": [-16.2, -12.9, -10.7, -9.1], "ωB97M-V_limited_at_300_°C_by": "the products' parting, so this is only a ceiling, and the need to line up can make the real rate far lower"}, "run_times": ["search over shapes, conformers and spins, with the learned potential OrbMol-v2, 4 runs (2 to 10 atoms): 10 to 21 s each on 4 vCPUs (AMD EPYC, Intel Xeon).", "ωB97X-D3(BJ) relaxations and vibrations, and single points in four functionals, in PySCF, 2 runs (8 to 10 atoms): 109 to 198 s each on 8 vCPUs (AMD EPYC).", "ωB97X-D3(BJ) relaxations and vibrations, and single points in four functionals, in PySCF, 2 runs (2 to 4 atoms): 8 to 16 s each on 4 vCPUs (AMD EPYC).", "search for a reaction's path, with the learned potential OrbMol-v2 (12 atoms): 323 s on 16 vCPUs (AMD EPYC).", "ωB97X-D3(BJ) single points along a path, in PySCF (12 atoms): 101 s on 8 vCPUs (AMD EPYC).", "ωB97X-D3(BJ) relaxation of a complex, its vibrations, and single points in four functionals, in PySCF (12 atoms): 556 s on 8 vCPUs (AMD EPYC).", "CCSD(T) in a triple-zeta basis, and MP2 in that and a quadruple-zeta one, in PySCF, 2 runs (8 to 10 atoms): 213 to 286 s each on 8 vCPUs (Intel Xeon).", "CCSD(T) in a triple-zeta basis, and MP2 in that and a quadruple-zeta one, in PySCF, 2 runs (2 to 4 atoms): 4 to 8 s each on 4 vCPUs (AMD EPYC)."]}